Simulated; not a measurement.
{"formula": "Ca5Ga2P6", "space_group": "Pbam", "property": "band gap", "method": {"name": "HSE06, without phonons or spin–orbit coupling, but for the values that name the coupling", "program": "dft", "known_error": "In our tests on 27 semiconductors to which it gave under 1 eV, HSE06 missed the measured gap by 0.2 eV on average."}, "notes": ["HSE06's band edges were sought on its k-mesh, at points where the ground state's bands lie at or near their edges, and where its own levels pointed to a narrower gap. So a place that symmetry doesn't fix is usually taken from those bands, and is only rough.", "Coordinates of k are in the reciprocal axes of the conventional cell."], "values": {"band_gap_eV": 0.94, "gap_type": "direct", "valence_top_at": "near k = (0, 0.44, 0)", "conduction_bottom_at": "near k = (0, 0.44, 0)", "least_direct_gap_eV": 0.94, "band_gap_with_spin_orbit_eV": 0.95}, "structure": {"cell": {"a": 11.118, "b": 12.781, "c": 4.01}, "sites": [["Ca", "2a", 0, 0, 0], ["Ca", "4g", 0.0866, 0.2547, 0], ["Ca", "4g", 0.177, 0.5133, 0], ["Ga", "4h", 0.174, 0.7124, 0.5], ["P", "4g", 0.161, 0.8158, 0], ["P", "4h", 0.0153, 0.413, 0.5], ["P", "4h", 0.1569, 0.1002, 0.5]], "relaxed_in": "r²SCAN", "starting_structure": "a guess, made by putting other elements into another crystal's structure, and relaxing or resizing it with learned potentials"}, "ground_state": {"method": "r²SCAN", "program": "dft", "energy_above_hull_meV_per_atom": 0, "band_gap_eV": 0.54, "magnetic_order": "none"}, "notes_on_the_results": {"notes": ["The gap with spin–orbit coupling is HSE06's, plus the 0.01 eV that the coupling adds to the gap in r²SCAN on this structure."]}, "run_times": {"this_property": ["HSE06 single point with band energies (26 atoms, 32 k-points, bands at 2 k-points): 36 s on 32 vCPUs (AMD EPYC).", "r²SCAN+SOC single point with band energies (26 atoms, 32 k-points, with a search for the band edges over many further k-points): 30 s on 16 vCPUs (AMD EPYC).", "Together these used 27 vCPU-minutes.", "Of these, the runs added for a study of the band edges with spin–orbit coupling (methods run: r²SCAN+SOC) used 8.0 vCPU-minutes.", "A calculation may also rest on runs that weren't added for it."]}}